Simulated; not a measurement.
{"formula": "CsBa(BH4)3", "space_group": "P2_12_12", "property": "Bader charges", "method": {"name": "r²SCAN, with Bader's analysis of the density", "program": "our DFT code", "known_error": "In our tests on over 100 crystals, our DFT code's and VASP's mean charges of an element differed by 0.01 e in the median, and by about 0.3 e at most, in perchlorates, where our DFT code's match a calculation with all the electrons."}, "notes": ["A Bader charge is not an oxidation state: in a salt it's usually smaller, and in an alloy it also counts how the atoms share the space.", "Our own script averages the atoms' charges, and gives any maximum of the density on a bond between two like atoms of a non-metal or metalloid to those atoms.", "The remaining notes are on the crystal's structure and ground state.", "The gap in r²SCAN is typically 20 to 30% too narrow, by our tests."], "structure": {"cell": {"a": 8.026, "b": 8.139, "c": 6.489}, "sites": [["Cs", "2a", 0, 0, 0.0469], ["Ba", "2b", 0, 0.5, 0.4957], ["B", "2b", 0, 0.5, 0.9965], ["B", "4c", 0.169, 0.833, 0.5903], ["H", "4c", 0.0324, 0.7948, 0.6549], ["H", "4c", 0.0692, 0.604, 0.1031], ["H", "4c", 0.1053, 0.4318, 0.8898], ["H", "4c", 0.1798, 0.8041, 0.4049], ["H", "4c", 0.1852, 0.9796, 0.6205], ["H", "4c", 0.2219, 0.2549, 0.3204]], "relaxed_in": "r²SCAN", "starting_structure": "a guess, made by putting other elements into another crystal's structure, and relaxing or resizing it with learned potentials"}, "values": {"mean_charges_e": {"Cs": 0.89, "Ba": 1.6, "B": 1.79, "H": -0.65}, "mean_basin_volumes_Å3": {"Cs": 40.2, "Ba": 25.6, "B": 3.8, "H": 11.1}}, "ground_state": {"method": "r²SCAN", "program": "our DFT code", "energy_above_hull_meV_per_atom": 0, "magnetic_order": "none"}, "run_times": {"this_property": ["Our DFT code, r²SCAN single point with Bader charges (34 atoms, 96 k-points): 23 s on 16 vCPUs (Intel Xeon)."]}}